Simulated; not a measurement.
{"step": "CH2OH* → CH2* + OH*", "face": "IrAl(110)", "method": "r²SCAN+rVV10 single points in two plane-wave PAW programs, our DFT code and VASP 6.6.1 (at 600 eV, mostly on its GW or hard potentials, with real-space projectors and from a rough start in RPBE), on a saddle and the minima on its two sides, as rev-vdW-DF2 made them from a learned potential's path. They share the slab of 64 atoms, the k-mesh and the smearing. Both values are without spin, so that they can be compared. rev-vdW-DF2 found no moment at the saddle, though r²SCAN may have a lower, magnetic state. The minima needn't be the lowest states of the reactants and products, and a star marks what is adsorbed. This tests the programs, and says nothing of the functional's own error.", "bonded": {"before": "C to 1 Ir; O to 1 Al", "top": "C to 1 Ir; O to 1 Al", "after": "C to 1 Ir; O to 1 Al and 1 Ir"}, "top_above_the_minimum_before_it_eV": {"our DFT code": 0.401, "VASP": 0.4, "difference": "0.001 eV, 0.2% of their mean size"}, "top_above_the_minimum_after_it_eV": {"our DFT code": 0.484, "VASP": 0.481, "difference": "0.003 eV, 0.6% of their mean size"}, "run_times": ["r²SCAN+rVV10 single point on a slab in our DFT code, with a search for lower electronic states, 3 runs (69 atoms): 85 to 107 s each on 16 vCPUs (AMD EPYC)."]}